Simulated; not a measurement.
{"formula": "Zr4V3Mn5", "space_group": "Amm2", "property": "orbital make-up of the electronic states", "method": {"name": "r²SCAN, with Löwdin's projections of the states", "program": "our DFT code", "known_error": "In our tests on 61 crystals, our DFT code and VASP agreed within 0.05 eV on a centre and 1 point on a share nine times in ten, but another choice of orbitals often changes a share by 10 to 60% of itself, and typically moves a centre by 0.1 eV, or by 0.3 for an early metal's d and 0.7 for a metal's p."}, "notes": ["Our DFT code projects the states on free atoms' orbitals, made orthogonal by Löwdin's method, and our own script averages over energy, so counts and shares are approximate.", "A shell's centre is the mean energy of the middle 80% of its filled states, over all its element's atoms, and its marks are the means around their 10% and 90% points. Its count includes its share of the bonds, so a formally empty shell has one too.", "Energies are from the Fermi level, and states are counted down to −12 eV, or −17 for Zr 4d and V 3d. A shell may have gaps between its marks, so its centre is a mean and needn't be a level. Weight in a distant band can pull a mark far out, and the centre too.", "Densities of states are of both spins, and are converged to about 5%, except beside narrow peaks and in dips. Those at the Fermi level are averaged over about 0.1 eV, so beside a steep edge they take in its tail.", "The rest of the states lies in shells that aren't named, such as most elements' outer s, or in no orbital, as between the atoms. Most metals' empty p shells aren't projected on, so their neighbours' counts and shares take in part of that weight.", "The remaining notes are on the crystal's structure and ground state.", "r²SCAN can give a metal moments that are too large, or that the real one lacks, and can choose the wrong order."], "structure": {"cell": {"a": 8.156, "b": 5.346, "c": 9.081}, "sites": [["Zr", "4c", 0.1908, 0, 0], ["Zr", "4c", 0.3146, 0, 0.3327], ["V", "2a", 0, 0, 0.4965], ["V", "4c", 0.2536, 0, 0.6679], ["Mn", "2b", 0.5, 0, 0.8359], ["Mn", "4d", 0, 0.247, 0.2516], ["Mn", "4e", 0.5, 0.247, 0.0828]], "relaxed_in": "r²SCAN", "starting_structure": "a guess, made by putting other elements into another crystal's structure, and relaxing or resizing it with learned potentials"}, "values": {"filled_shells": {"Zr 4d": {"electrons_per_atom": 3.2, "centre_eV": -1.73, "lower_mark_eV": -3.6, "upper_mark_eV": -0.5}, "V 3d": {"electrons_per_atom": 3.9, "centre_eV": -1.64, "lower_mark_eV": -3.2, "upper_mark_eV": -0.5}, "Mn 3d": {"electrons_per_atom": 5.7, "centre_eV": -2.29, "lower_mark_eV": -3.5, "upper_mark_eV": -0.7}}, "states_at_the_fermi_level_per_eV_per_atom": 0.69, "mean_states_per_eV_per_atom_in_ranges_from_the_fermi_level": {"−1.5 to 0 eV": 1.25, "−0.3 to 0 eV": 0.72, "0 to 0.3 eV": 0.76, "0 to 1.5 eV": 1.04}, "shares_at_the_fermi_level_percent": {"Mn 3d": 36, "Zr 4d": 26, "V 3d": 20, "the rest": 18}, "states_at_the_fermi_level_per_eV_per_atom_of_its_element": {"Zr 4d": 0.53, "V 3d": 0.54, "Mn 3d": 0.6}}, "ground_state": {"method": "r²SCAN", "program": "our DFT code", "energy_above_hull_meV_per_atom": 19, "magnetic_order": "ferrimagnetic"}, "notes_on_the_results": {"notes": ["Within 1.5 eV of the Fermi level the density of states, per eV and atom and averaged over about 0.1 eV, is highest (1.65) at −0.95 eV. Within 1.5 eV of the Fermi level it is lowest (0.63) at −0.10 eV."]}, "run_times": {"this_property": ["Our DFT code, r²SCAN single point with density of states (12 atoms, 320 k-points, 1,568-point k-mesh for the density of states, spin-polarised): 2.7 min on 16 vCPUs (AMD EPYC)."]}}